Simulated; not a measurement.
{"material": "Cm AlGa₃N₄(010) [wurtzite (11-20)] on P2/c YTaO₄(001)", "family": "junctions of semiconductors and insulators", "design": {"substrate": "YTaO4", "film": "AlGa3N4", "fit": 1}, "method": "One abrupt interface between two stoichiometric slabs in vacuum, at 0 K, with the film strained to the substrate. Indices are on the axes of each space group's standard setting. Each crystal was relaxed beforehand in r²SCAN+rVV10 in VASP. The learned potential PET-MAD ranked its faces and endings, and with D3 chose the arrangement, and but for magnetic metals and some other magnets set the film's thinning and inner displacements and each slab's far face, which DFT holds as they are. r²SCAN+rVV10 in our DFT code (PAW, 480 eV, dipole correction) relaxed up to 6 Å on each side of the interface, and the same atoms of each slab alone, for up to three pairs of endings. The values are those of the pair with the highest work of separation less the cost of its two cuts, which is the potential's less what the bare slabs gain in DFT. Band edges are those of the unstrained bulk crystals in HSE06, plus any spin–orbit shift from r²SCAN in VASP, lined up by the atoms' potentials in each slab's middle, and followed to the interface along any field there.", "check_against_measurements": {"summary": "The valence offsets were compared with published measurements on 103 pairs, whatever face was measured, and the conduction offsets on 40, many of them derived from measured gaps. They were 0.91 and 0.93 eV off (root mean square). Half of the valence offsets were within 0.38 eV, but 19 missed by over 1 eV, and the worst by 3.9 eV. Sorted afterwards, those with a face that is said to be made neutral by a partly filled plane, or with a warning of a field, did no better than predicting no change, and those with a gap of over 6 eV were about 1.2 eV off. The work and the dipole are unchecked. About a fifth of the library was added after this comparison: most of its magnets, ordered alloys and semimetals, every crystal of over 24 atoms, and those with Pr, Nd or a noble gas.", "properties": {"valence offset": {"bar": "missed, with a mean error in a change of 0.92 eV, against a bar of 0.35 and 1.76 for predicting no change", "least_change_taken_as_resolved": "0.95 eV"}, "conduction offset": {"bar": "missed, with a mean error in a change of 0.70 eV, against a bar of 0.35 and 1.42 for predicting no change", "least_change_taken_as_resolved": "0.95 eV"}}}, "known_limit": "Our DFT code often warns that a k-mesh, which is shifted off Γ, lacks the crystal's symmetry. For 107 bulk crystals with that warning, the HSE06 gaps were within 0.1 eV of VASP's. Its effect on the slabs is untested.", "warnings": ["AlGa₃N₄ is a small ordered cell, which stands for a crystal whose mixed atoms are usually disordered. Its gap and band edges may differ from a random one's by a few tenths of an eV.", "Nothing tests how far the two crystals would react in time, or whether this interface could be grown. Other faces, endings or oxygen contents can give very different values."], "caution": "Some of these results are doubtful; see the notes after them.", "substrate": {"formula": "YTaO4", "space_group": "P2/c", "lattice_lengths_A": [5.108, 5.432, 5.293], "face": "(001)", "cells_in_the_ending": 1, "outer_planes_before_relaxing": "O, O at 0.5 Å, YTa at 1.3 Å, O at 2.1 Å (the cut goes through a plane of O₂, and leaves it partly filled, with O)", "on_the_relaxed_bare_face": "each element's outermost atom lies at a depth of 0.0 Å for O, 1.1 Å for Ta and 1.1 Å for Y", "hse06_gap_eV": 5.63, "r2scan_rvv10_gap_without_spin_orbit_coupling_eV": 4.56, "spin_orbit_coupling_included": true, "bare_ionisation_energy_eV": 8.63, "bare_electron_affinity_eV": 3.0}, "film": {"formula": "AlGa3N4", "space_group": "Cm", "lattice_lengths_A": [11.642, 3.161, 5.475], "face": "(010)", "cells_in_the_ending": 1, "outer_planes_before_relaxing": "AlGa₃N₄, AlGa₃N₄ at 1.6 Å", "on_the_relaxed_bare_face": "each element's outermost atom lies at a depth of 0.0 Å for N, 0.2 Å for Ga and 0.3 Å for Al", "note": "The lattice lengths are the unstrained crystal's, and the bare levels the strained film's.", "hse06_gap_eV": 3.73, "r2scan_rvv10_gap_without_spin_orbit_coupling_eV": 2.87, "spin_orbit_coupling_included": true, "bare_ionisation_energy_eV": 6.66, "bare_electron_affinity_eV": 2.93}, "fit": "1 cell of AlGa₃N₄(010) on 2 of YTaO₄(001), with [001] along [010], in 55.5 Å² and 180 atoms; the film is strained by −0.6% and −0.8% in the plane and +0.5% along its normal", "values": {"valence_offset_eV": 1.36, "conduction_offset_eV": -0.54, "work_of_separation_J_per_m2": 2.71, "shortest_distance_across_A": 1.77, "interface_dipole_eV": -0.6, "alignment": "straddling (type I), with the lower conduction edge in AlGa₃N₄ and the higher valence edge in AlGa₃N₄"}, "standard_errors": {}, "definitions": {"valence_offset_eV": "The film's valence edge less the substrate's.", "conduction_offset_eV": "The film's conduction edge less the substrate's.", "work_of_separation_J_per_m2": "The energy to part the interface into two relaxed slabs, with the film still strained.", "shortest_distance_across_A": "The shortest distance between an atom of the substrate and one of the film.", "interface_dipole_eV": "How far joining raises the film's levels against the substrate's, from where a common vacuum level puts them."}, "search": ["the learned potential PET-MAD, with D3's dispersion, relaxed 32 placings, and has a work of separation of 2.61 J/m² for this one", "YTaO₄ ends, before relaxing and in one cell of its face, in O, O at 0.5 Å, YTa at 1.3 Å, O at 2.1 Å (the cut goes through a plane of O₂, and leaves it partly filled, with O)", "AlGa₃N₄ ends, before relaxing and in one cell of its face, in AlGa₃N₄, AlGa₃N₄ at 1.6 Å", "AlGa₃N₄'s indices are on its ordered cell's axes, and its (010) is the (11-20) face of its parent wurtzite"], "other_endings": [], "bonding": "shortest distance across 1.77 Å (Al–O, the film's atom first); contacts within 1.17 times their covalent radii and 0.7 Å of both atoms' shortest: Al–O 1.8 per nm² at 1.77 Å, Ga–O 5.4 per nm² at 1.87–1.90 Å, N–Ta 3.6 per nm² at 2.16–2.18 Å, N–Y 3.6 per nm² at 2.37–2.38 Å", "structure": {"cell_A": [[0.0, 5.432, 0.0], [-10.216, 0.0, 0.0], [0.0, 0.0, 50.4]], "symbols": "O O Y Ta O O O O Y Ta O O O O Y Ta O O O O Y Ta O O O O Y Ta O O O O Y Ta O O O O Y Ta O O O O Y Ta O O O O Y Ta O O O O Y Ta O O O O Y Ta O O O O Y Ta O O O O Y Ta O O O O Y Ta O O Ga Ga Ga Al N N N N Ga Ga Ga Al N N N N Ga Ga Ga Al N N N N Ga Ga Ga Al N N N N Ga Ga Ga Al N N N N Ga Ga Ga Al N N N N Ga Ga Ga Al N N N N Ga Ga Ga Al N N N N Ga Ga Ga Al N N N N Ga Ga Ga Al N N N N Ga Ga Ga Al N N N N Ga Ga Ga Al N N N N", "substrate_atoms": 84, "positions_from_the_learned_potential_A": [[-4.91, 2.72, 6.95], [-1.8, 0.32, 7.12], [-3.28, 4.14, 8.04], [-0.7, 1.51, 8.0], [-4.49, 0.37, 8.75], [-2.02, 2.47, 9.09], [-4.66, 2.99, 9.56], [-2.07, 5.03, 9.82], [-3.46, 1.29, 10.64], [-0.89, 3.82, 10.65], [-4.86, 5.04, 11.46], [-2.24, 3.03, 11.87], [-4.97, 2.42, 12.08], [-2.38, 0.44, 12.5], [-3.75, 4.16, 13.29], [-1.2, 1.66, 13.29], [-0.02, 0.44, 14.08], [-2.53, 2.38, 14.56], [-0.17, 3.05, 14.64], [-2.68, 4.99, 15.12], [-4.06, 1.27, 15.92], [-1.5, 3.77, 15.92], [-0.32, 4.99, 16.71], [-2.83, 3.05, 17.19], [-0.47, 2.38, 17.27], [-2.98, 0.44, 17.75], [-4.36, 4.16, 18.55], [-1.8, 1.66, 18.55], [-0.62, 0.44, 19.34], [-3.14, 2.37, 19.8], [-0.79, 3.09, 19.87], [-3.32, 4.96, 20.44], [-4.64, 1.21, 21.22], [-2.1, 3.74, 21.17], [-0.96, 4.95, 22.08], [-3.52, 2.92, 22.34], [-1.18, 2.33, 22.38], [-3.55, 0.46, 23.21], [-4.92, 4.0, 23.74], [-2.42, 1.83, 23.91], [-0.59, 1.87, 24.63], [-2.86, 3.53, 24.65], [-10.01, 2.72, 6.95], [-6.91, 0.32, 7.12], [-8.39, 4.14, 8.04], [-5.81, 1.51, 8.0], [-9.6, 0.37, 8.75], [-7.12, 2.47, 9.09], [-9.77, 2.99, 9.56], [-7.18, 5.03, 9.82], [-8.57, 1.29, 10.64], [-6.0, 3.82, 10.65], [-9.97, 5.04, 11.46], [-7.35, 3.03, 11.87], [-10.08, 2.42, 12.08], [-7.49, 0.44, 12.5], [-8.86, 4.16, 13.29], [-6.31, 1.66, 13.29], [-5.13, 0.44, 14.08], [-7.64, 2.38, 14.56], [-5.28, 3.05, 14.64], [-7.79, 4.99, 15.12], [-9.16, 1.27, 15.92], [-6.61, 3.77, 15.92], [-5.43, 4.99, 16.71], [-7.94, 3.05, 17.19], [-5.58, 2.38, 17.27], [-8.09, 0.44, 17.75], [-9.46, 4.16, 18.55], [-6.91, 1.66, 18.55], [-5.73, 0.44, 19.34], [-8.25, 2.36, 19.8], [-5.9, 3.09, 19.88], [-8.43, 4.96, 20.44], [-9.75, 1.21, 21.22], [-7.21, 3.74, 21.17], [-6.07, 4.96, 22.07], [-8.63, 2.91, 22.35], [-6.27, 2.34, 22.4], [-8.66, 0.46, 23.22], [-10.03, 3.99, 23.74], [-7.51, 1.82, 23.91], [-5.67, 1.87, 24.68], [-7.97, 3.52, 24.65], [-7.28, 2.12, 43.2], [-4.71, 3.57, 43.18], [-2.18, 2.1, 43.19], [-9.85, 3.56, 43.16], [-5.47, 1.89, 43.34], [-2.91, 3.78, 43.45], [-0.37, 1.94, 43.39], [-8.09, 3.76, 43.4], [-2.28, 4.66, 41.86], [-9.95, 1.01, 41.85], [-7.4, 4.65, 41.86], [-4.85, 1.01, 41.83], [-0.33, 4.6, 41.8], [-8.02, 1.03, 41.82], [-5.46, 4.67, 41.81], [-2.96, 1.03, 41.82], [-7.38, 1.93, 40.2], [-4.84, 3.73, 40.2], [-2.29, 1.92, 40.2], [-9.95, 3.73, 40.2], [-5.43, 1.87, 40.22], [-2.9, 3.75, 40.24], [-0.34, 1.95, 40.22], [-8.06, 3.74, 40.23], [-2.28, 4.63, 38.63], [-9.95, 1.02, 38.64], [-7.4, 4.62, 38.63], [-4.85, 1.02, 38.63], [-0.32, 4.6, 38.63], [-8.01, 1.02, 38.63], [-5.45, 4.67, 38.64], [-2.95, 1.01, 38.63], [-7.38, 1.92, 37.05], [-4.84, 3.74, 37.05], [-2.29, 1.91, 37.05], [-9.96, 3.74, 37.05], [-5.43, 1.88, 37.05], [-2.9, 3.73, 37.05], [-0.35, 1.95, 37.05], [-8.06, 3.73, 37.05], [-2.28, 4.63, 35.46], [-9.95, 1.02, 35.46], [-7.4, 4.62, 35.46], [-4.85, 1.02, 35.46], [-0.32, 4.6, 35.46], [-8.01, 1.02, 35.46], [-5.45, 4.67, 35.46], [-2.95, 1.01, 35.46], [-7.38, 1.92, 33.87], [-4.84, 3.74, 33.87], [-2.29, 1.91, 33.87], [-9.96, 3.74, 33.87], [-5.43, 1.88, 33.87], [-2.9, 3.73, 33.87], [-0.35, 1.95, 33.87], [-8.06, 3.73, 33.87], [-2.28, 4.63, 32.28], [-9.95, 1.02, 32.28], [-7.4, 4.62, 32.28], [-4.85, 1.02, 32.28], [-0.32, 4.6, 32.28], [-8.01, 1.02, 32.28], [-5.45, 4.67, 32.28], [-2.95, 1.01, 32.28], [-7.38, 1.92, 30.69], [-4.84, 3.73, 30.7], [-2.3, 1.91, 30.69], [-9.96, 3.73, 30.7], [-5.43, 1.88, 30.7], [-2.91, 3.73, 30.7], [-0.35, 1.96, 30.71], [-8.07, 3.73, 30.7], [-2.27, 4.64, 29.13], [-9.95, 1.02, 29.13], [-7.4, 4.63, 29.13], [-4.84, 1.02, 29.13], [-0.32, 4.6, 29.12], [-8.01, 1.03, 29.09], [-5.46, 4.67, 29.12], [-2.95, 1.02, 29.09], [-7.38, 1.93, 27.48], [-4.85, 3.75, 27.5], [-2.3, 1.92, 27.48], [-9.96, 3.74, 27.52], [-5.43, 1.9, 27.57], [-2.92, 3.74, 27.56], [-0.36, 1.97, 27.57], [-8.07, 3.73, 27.56], [-2.25, 4.67, 26.04], [-9.95, 0.99, 26.04], [-7.35, 4.65, 26.05], [-4.86, 1.01, 26.02], [-0.34, 4.63, 25.97], [-8.02, 1.02, 25.85], [-5.46, 4.69, 25.93], [-2.96, 1.02, 25.85]], "relaxed_positions_A": [[-4.91, 2.72, 6.95], [-1.8, 0.32, 7.12], [-3.28, 4.14, 8.04], [-0.7, 1.51, 8.0], [-4.49, 0.37, 8.75], [-2.02, 2.47, 9.09], [-4.66, 2.99, 9.56], [-2.07, 5.03, 9.82], [-3.46, 1.29, 10.64], [-0.89, 3.82, 10.65], [-4.86, 5.04, 11.46], [-2.24, 3.03, 11.87], [-4.97, 2.42, 12.08], [-2.38, 0.44, 12.5], [-3.75, 4.16, 13.29], [-1.2, 1.66, 13.29], [-0.02, 0.44, 14.08], [-2.53, 2.38, 14.56], [-0.17, 3.05, 14.64], [-2.68, 4.99, 15.12], [-4.06, 1.27, 15.92], [-1.5, 3.77, 15.92], [-0.32, 4.99, 16.71], [-2.83, 3.05, 17.19], [-0.47, 2.38, 17.27], [-2.98, 0.44, 17.75], [-4.36, 4.16, 18.55], [-1.8, 1.66, 18.55], [-0.62, 0.44, 19.34], [-3.14, 2.36, 19.8], [-0.79, 3.09, 19.86], [-3.32, 4.96, 20.44], [-4.64, 1.21, 21.22], [-2.1, 3.73, 21.16], [-0.97, 4.96, 22.07], [-3.53, 2.92, 22.35], [-1.18, 2.34, 22.38], [-3.56, 0.45, 23.21], [-4.93, 4.01, 23.73], [-2.43, 1.83, 23.9], [-0.6, 1.85, 24.62], [-2.87, 3.53, 24.65], [-10.01, 2.72, 6.95], [-6.91, 0.32, 7.12], [-8.39, 4.14, 8.04], [-5.81, 1.51, 8.0], [-9.6, 0.37, 8.75], [-7.12, 2.47, 9.09], [-9.77, 2.99, 9.56], [-7.18, 5.03, 9.82], [-8.57, 1.29, 10.64], [-6.0, 3.82, 10.65], [-9.97, 5.04, 11.46], [-7.35, 3.03, 11.87], [-10.08, 2.42, 12.08], [-7.49, 0.44, 12.5], [-8.86, 4.16, 13.29], [-6.31, 1.66, 13.29], [-5.13, 0.44, 14.08], [-7.64, 2.38, 14.56], [-5.28, 3.05, 14.64], [-7.79, 4.99, 15.12], [-9.16, 1.27, 15.92], [-6.61, 3.77, 15.92], [-5.43, 4.99, 16.71], [-7.94, 3.05, 17.19], [-5.58, 2.38, 17.27], [-8.09, 0.44, 17.75], [-9.46, 4.16, 18.55], [-6.91, 1.66, 18.55], [-5.73, 0.44, 19.34], [-8.25, 2.36, 19.8], [-5.9, 3.09, 19.87], [-8.43, 4.96, 20.44], [-9.75, 1.21, 21.22], [-7.21, 3.73, 21.17], [-6.08, 4.97, 22.07], [-8.63, 2.92, 22.35], [-6.27, 2.35, 22.4], [-8.66, 0.46, 23.22], [-10.04, 4.0, 23.74], [-7.52, 1.83, 23.91], [-5.68, 1.86, 24.67], [-7.98, 3.52, 24.65], [-7.28, 2.12, 43.21], [-4.71, 3.57, 43.19], [-2.18, 2.09, 43.2], [-9.85, 3.56, 43.18], [-5.47, 1.89, 43.35], [-2.91, 3.78, 43.46], [-0.37, 1.93, 43.4], [-8.1, 3.75, 43.41], [-2.28, 4.66, 41.87], [-9.95, 1.0, 41.86], [-7.41, 4.65, 41.87], [-4.86, 1.01, 41.84], [-0.33, 4.6, 41.81], [-8.02, 1.02, 41.83], [-5.46, 4.67, 41.82], [-2.96, 1.02, 41.83], [-7.38, 1.92, 40.22], [-4.84, 3.73, 40.21], [-2.29, 1.92, 40.21], [-9.95, 3.73, 40.21], [-5.43, 1.87, 40.23], [-2.9, 3.75, 40.25], [-0.35, 1.94, 40.23], [-8.06, 3.74, 40.24], [-2.28, 4.63, 38.65], [-9.95, 1.02, 38.65], [-7.4, 4.62, 38.65], [-4.85, 1.02, 38.65], [-0.33, 4.6, 38.65], [-8.01, 1.02, 38.65], [-5.46, 4.67, 38.65], [-2.96, 1.01, 38.65], [-7.39, 1.92, 37.06], [-4.84, 3.74, 37.06], [-2.29, 1.9, 37.06], [-9.96, 3.74, 37.06], [-5.43, 1.88, 37.06], [-2.91, 3.73, 37.06], [-0.35, 1.95, 37.06], [-8.06, 3.72, 37.06], [-2.28, 4.63, 35.47], [-9.95, 1.02, 35.47], [-7.4, 4.62, 35.47], [-4.85, 1.02, 35.47], [-0.33, 4.6, 35.47], [-8.01, 1.02, 35.47], [-5.46, 4.67, 35.47], [-2.96, 1.01, 35.47], [-7.39, 1.92, 33.88], [-4.84, 3.74, 33.88], [-2.29, 1.9, 33.88], [-9.96, 3.74, 33.88], [-5.43, 1.88, 33.88], [-2.91, 3.73, 33.88], [-0.35, 1.95, 33.88], [-8.06, 3.72, 33.88], [-2.28, 4.63, 32.29], [-9.95, 1.02, 32.29], [-7.4, 4.62, 32.29], [-4.85, 1.02, 32.29], [-0.33, 4.6, 32.29], [-8.01, 1.02, 32.29], [-5.46, 4.67, 32.29], [-2.96, 1.01, 32.29], [-7.39, 1.91, 30.7], [-4.85, 3.73, 30.7], [-2.3, 1.91, 30.7], [-9.96, 3.73, 30.71], [-5.43, 1.88, 30.71], [-2.91, 3.73, 30.71], [-0.36, 1.95, 30.72], [-8.07, 3.72, 30.71], [-2.28, 4.64, 29.14], [-9.96, 1.02, 29.14], [-7.4, 4.63, 29.14], [-4.85, 1.02, 29.13], [-0.33, 4.6, 29.13], [-8.02, 1.02, 29.09], [-5.46, 4.67, 29.12], [-2.95, 1.02, 29.1], [-7.38, 1.92, 27.49], [-4.85, 3.74, 27.51], [-2.31, 1.91, 27.49], [-9.97, 3.74, 27.53], [-5.44, 1.89, 27.57], [-2.92, 3.73, 27.57], [-0.36, 1.96, 27.57], [-8.07, 3.73, 27.56], [-2.26, 4.67, 26.05], [-9.96, 0.99, 26.04], [-7.36, 4.65, 26.05], [-4.88, 1.01, 26.01], [-0.35, 4.62, 25.97], [-8.02, 1.02, 25.85], [-5.46, 4.68, 25.93], [-2.97, 1.02, 25.85]], "largest_force_eV_per_A": 0.011}, "notes_on_the_results": {"warnings": ["YTaO₄'s bare levels, and so the dipole, are those of its partly filled plane, and may be far from a real surface's. So may the line-up, where the crystals hardly bond.", "The joined cell has rearranged, moving an atom of O in YTaO₄ by 1.6 Å, and another search could end elsewhere."]}, "run_times": ["structure search with the learned potential PET-MAD and D3 (180 atoms): 506 s on 16 vCPUs (AMD EPYC).", "r²SCAN+rVV10 potentials and edges of a bulk crystal in our DFT code, 2 runs (8 to 12 atoms): 4 to 8 s each on 16 vCPUs (AMD EPYC, Intel Xeon).", "HSE06 band edges of a bulk crystal in our DFT code, 2 runs (8 to 12 atoms): 12 to 14 s each on 16 vCPUs (AMD EPYC, Intel Xeon).", "r²SCAN+rVV10 relaxation of a slab in our DFT code, 3 runs (84 to 180 atoms): 95 to 200 s each on 16 vCPUs (AMD EPYC, Intel Xeon).", "r²SCAN+rVV10 single point of a slab in our DFT code, 3 runs (84 to 180 atoms): 24 to 167 s each on 16 vCPUs (AMD EPYC, Intel Xeon)."]}